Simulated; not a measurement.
{"property": "nucleation of a metal on a surface: a small cluster, flat against heaped", "metal": "Cu", "atoms": 4, "substrate": "bare TaC(100)", "series": ["Cu clusters on bare TaC(100), by the number of atoms", "Clusters of 4 atoms on bare TaC(100), by the metal", "Clusters of 4 Cu atoms, by the substrate"], "slab": "The slab was cut from the bulk crystal, with 4 atomic layers. The lowest 2 are held at the bulk's places. Its cell has 104 atoms. ", "method": "Plane-wave PAW DFT, with a dipole correction, a 3×3 k-mesh and 0.15 eV of Gaussian smearing, from which the energies are extrapolated to none. r²SCAN+rVV10 (cutoff 450 eV) chose the structures. RPBE (420 eV) and PBEsol (420 eV) relaxed those again wherever they give a value, with no wider search. All are on r²SCAN+rVV10's lattice. In the DFT code each final energy had a search for lower electronic states with collinear spins, which doesn't try every magnetic order. There is no spin–orbit, zero-point or thermal term, and no vibrations were calculated. The free atom is in each method's lowest state, which needn't be the real atom's.", "search": "The learned potentials PET-MAD-S v1.6.0 and PET-OMat-S v1.0.0 (with D3) and a third one relaxed 490 random, grown and altered starts, and any that split or came within 4.3 Å of its periodic image was dropped. r²SCAN+rVV10 at 450 eV on a 2×2 k-mesh shifted off Γ began to relax 17 of their low structures, and went on with 9, of which 6 had the full settings. A potential also chose some of the relaxations' steps, but every structure here ends on DFT's own forces (at most 0.06 eV/Å, or 0.08 in the other relaxed methods).", "definitions": "A cluster is heaped if an atom sits on top of others, or stands over 1.2 Å above one and clearly further from the slab, so an upright one counts. Any other is called flat, and can be tilted, puckered or even three-dimensional. Either may be a saddle. One under which a bond of the slab has parted counts apart, as reacted. Reactions, alloying and defects weren't searched for. But for their difference, the energies are of the lower of flat and heaped, and a positive binding is a gain.", "known_errors": "This method missed our own marks against measurements. In r²SCAN+rVV10, dimers' binding on metals had a median error of 47% (0.09 eV; always guessing the measured median gives 34%), too strong in 6 of 14, with the right sign in 10 of 11 changes over 0.1 eV. Lone atoms' binding, nearly all on metals, had a median error of 26% (0.53 eV; always guessing the measured median gives 15%), too strong in 21 of 26, with the right sign in 48 of 62 changes over 0.1 eV. Whether the flat cluster of six is the lower gave the observed wetting in 50 of 59 pairs, and wrongly said 'wets' in 9 and 'does not wet' in 0, while guessing that metals alone are wetted gets 50. No nitride, silica or passivated face was among these. A search of twice the effort from another seed, on 25 random pairs of this sort, ended over 0.1 eV lower for 8 of 129 structures and as much higher for 1 (by at most 1.2 eV, or 11% of that one's binding against free atoms). It found 6 forms that the first hadn't, and missed 3. With a denser mesh (and a metal one layer thicker) or a wider sheet, the binding per atom of 12 clusters of four against free atoms moved by at most 0.09 eV (2%). Heaped less flat moved by at most 0.11 eV (10% of its mean size), but for one case whose new search missed the lowest heap, by 2.0 eV.", "energies_eV": {"heaped less flat, for the whole cluster (positive if flat is lower)": {"r²SCAN+rVV10": 0.68, "RPBE": 0.34, "PBEsol": 0.69}, "binding per atom, against lone adatoms": {"r²SCAN+rVV10": 0.77, "RPBE": 0.62, "PBEsol": 0.72}, "binding of the last atom, against a lone adatom": {"r²SCAN+rVV10": 0.99, "RPBE": 0.85, "PBEsol": 0.94}, "energy per atom over the bulk metal": {"r²SCAN+rVV10": 0.82, "RPBE": 0.66, "PBEsol": 0.74}, "binding per atom, against free atoms": {"r²SCAN+rVV10": 3.32, "RPBE": 2.37, "PBEsol": 3.33}, "binding against two clusters, of 2 and 2 atoms": {"r²SCAN+rVV10": 0.79, "RPBE": 0.72, "PBEsol": 0.75}}, "agreement_on_the_sign": {"heaped less flat, for the whole cluster (positive if flat is lower)": "all 3 methods agree", "binding per atom, against lone adatoms": "all 3 methods agree"}, "structures_in_r²SCAN+rVV10": {"surface_cell_ang": [[11.35, 0.0], [0.0, 11.35]], "flat": {"shape": "planar", "raised_atoms": 0, "distances_between_neighbours_ang": [2.36, 2.38, 2.38, 3.19, 3.22], "each_atom's_nearest_in_the_slab_ang": ["C 2.04", "C 1.93", "C 2.00", "C 1.99"], "heights_over_the_clean_slab's_highest_atom_but_H_ang": [1.88, 1.78, 1.84, 1.84], "largest_move_of_a_slab_atom_but_H_ang": 0.15, "bader_charge_e": -0.14, "atoms'_Hirshfeld_moments_muB": [0.0, 0.0, 0.0, 0.0], "moment_of_the_cell_muB": 0.0, "work_function_eV": 4.04, "binding_within_the_cluster_lifted_off_and_frozen_eV": 5.5, "binding_of_that_frozen_cluster_to_the_slab_eV": 7.76, "distance_to_its_periodic_image_ang": 7.9, "atoms_from_its_middle_ang": ["Cu 1.38 -0.94 0.04", "Cu -0.57 0.38 -0.06", "Cu -1.72 -1.70 0.01", "Cu 0.90 2.25 0.00"], "nearest_slab_atoms_ang": ["C -0.48 0.32 -1.98", "C 1.31 2.96 -1.81", "C -2.24 -2.34 -1.81", "C 2.18 -1.46 -1.76", "Ta -0.02 -1.94 -1.97", "Ta 1.78 0.75 -1.97", "Ta -0.96 2.53 -1.94", "Ta -2.71 -0.09 -1.94"]}, "heaped": {"shape": "planar", "raised_atoms": 1, "distances_between_neighbours_ang": [2.27, 2.3, 2.39, 2.51], "each_atom's_nearest_in_the_slab_ang": ["C 1.89", "C 1.98", "C 1.93", "C 3.99"], "heights_over_the_clean_slab's_highest_atom_but_H_ang": [1.76, 1.81, 1.8, 3.69], "largest_move_of_a_slab_atom_but_H_ang": 0.13, "bader_charge_e": -0.14, "atoms'_Hirshfeld_moments_muB": [0.0, 0.0, 0.0, 0.0], "moment_of_the_cell_muB": 0.0, "work_function_eV": 3.82, "binding_within_the_cluster_lifted_off_and_frozen_eV": 6.13, "binding_of_that_frozen_cluster_to_the_slab_eV": 6.45, "distance_to_its_periodic_image_ang": 7.8, "atoms_from_its_middle_ang": ["Cu -0.19 -0.27 -0.50", "Cu -1.52 -2.26 -0.45", "Cu 1.21 1.81 -0.47", "Cu 0.51 0.71 1.43"], "nearest_slab_atoms_ang": ["C -0.16 -0.23 -2.40", "C 1.59 2.40 -2.27", "C -1.95 -2.90 -2.27", "Ta -2.42 -0.64 -2.38", "Ta 0.32 -2.47 -2.39", "Ta 2.08 0.14 -2.41", "Ta -0.68 1.98 -2.41", "Ta 3.78 2.81 -2.43", "Ta 1.13 4.58 -2.44"]}}, "lone_adatom": {"binding_against_the_free_atom_eV": {"r²SCAN+rVV10": 2.55, "RPBE": 1.76, "PBEsol": 2.61}, "in_r²SCAN+rVV10": {"each_atom's_nearest_in_the_slab_ang": ["C 1.92"], "heights_over_the_clean_slab's_highest_atom_but_H_ang": [1.79], "largest_move_of_a_slab_atom_but_H_ang": 0.07, "bader_charge_e": -0.1, "atoms'_Hirshfeld_moments_muB": [0.0], "moment_of_the_cell_muB": 0.0, "work_function_eV": 3.78}}, "free_atom's_unpaired_electrons": {"r²SCAN+rVV10": 1.0, "RPBE": 1.0, "PBEsol": 1.0}, "bulk_metal_cohesive_energy_eV": {"r²SCAN+rVV10": 4.14, "RPBE": 3.04, "PBEsol": 4.08}, "clean_slab_in_r²SCAN+rVV10": {"work_function_eV": 3.57}, "other_runs": "Those of the lone adatom, the clean slab and the other references are in this pair's record of two atoms, and each smaller cluster's in its own.", "run_times": ["relaxations with a learned potential, and not DFT, 5 runs (108 atoms): 1 to 16 s each on one shared H100.", "search for a cluster's structures on the learned potential PET-MAD-S v1.6.0 (108 atoms): 352 s on 8 vCPUs (Intel Xeon).", "search for a cluster's structures on the learned potential PET-OMat-S v1.0.0 (108 atoms): 415 s on 8 vCPUs (AMD EPYC).", "r²SCAN+rVV10 points of a first look at a cluster, in the DFT code, 7 runs (108 atoms): 140 to 292 s each on 8 vCPUs (AMD EPYC, Intel Xeon).", "r²SCAN+rVV10 points of a first look at a cluster (first steps chosen on PET-MAD-S v1.6.0, corrected to them), in the DFT code, 5 runs (108 atoms): 203 to 375 s each on 8 vCPUs (AMD EPYC, Intel Xeon).", "r²SCAN+rVV10 points of a first look at a cluster (first steps chosen on PET-OMat-S v1.0.0, corrected to them), in the DFT code, 5 runs (108 atoms): 211 to 567 s each on 8 vCPUs (Intel Xeon).", "r²SCAN+rVV10 points that relax a cluster (first steps chosen on PET-MAD-S v1.6.0, corrected to them), in the DFT code (108 atoms): 287 s on 8 vCPUs (AMD EPYC).", "r²SCAN+rVV10 points that relax a cluster, with the search for lower states (first steps chosen on PET-MAD-S v1.6.0, corrected to them), in the DFT code, 3 runs (108 atoms): 491 to 1,891 s each on 32 vCPUs (AMD EPYC, Intel Xeon).", "r²SCAN+rVV10 points that relax a cluster, with the search for lower states (first steps chosen on PET-OMat-S v1.0.0, corrected to them), in the DFT code (108 atoms): 747 s on 32 vCPUs (AMD EPYC).", "r²SCAN+rVV10 points that relax a cluster, with the search for lower states, in the DFT code, 2 runs (108 atoms): 1,009 to 1,655 s each on 32 vCPUs (AMD EPYC, Intel Xeon).", "r²SCAN+rVV10 points that relax a cluster, in the DFT code (108 atoms): 1,525 s on 8 vCPUs (AMD EPYC).", "RPBE points that relax a cluster, with the search for lower states (first steps chosen on PET-MAD-S v1.6.0, corrected to them), in the DFT code (108 atoms): 356 s on 32 vCPUs (AMD EPYC).", "PBEsol points that relax a cluster, with the search for lower states (first steps chosen on PET-MAD-S v1.6.0, corrected to them), in the DFT code (108 atoms): 372 s on 32 vCPUs (AMD EPYC).", "r²SCAN+rVV10 single points of a cluster lifted off its slab, with the search for lower states, in the DFT code, 2 runs (4 atoms): 46 to 114 s each on 8 vCPUs (AMD EPYC, Intel Xeon).", "RPBE points that relax a cluster, with the search for lower states, in the DFT code (108 atoms): 332 s on 32 vCPUs (AMD EPYC).", "PBEsol points that relax a cluster, with the search for lower states, in the DFT code (108 atoms): 368 s on 32 vCPUs (AMD EPYC)."]}